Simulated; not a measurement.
{"series": "Adsorption of TaCl5 on layered materials", "what_changes": "the material", "about": "These values are gathered from the members' own records, and the series may have further members that aren't given here. A pair of members is compared in the methods that have both. The methods disagree on it if two put it in opposite orders, each by more than any stated margin, and it's otherwise too close to tell if one is within that margin. Signs are counted likewise. A percentage is null where the mean size is within the margin. Agreement between methods doesn't show that they're right.", "quantities": [{"quantity": "adsorption energy, in eV", "methods_and_checks": ["Plane-wave PAW DFT, with one adsorbate in a periodic slab's cell. A learned potential proposed the poses, r²SCAN+rVV10 relaxed the best, and the other functionals took its lowest structure, which they relaxed again on metals and left as it was elsewhere, so another form may be lower in them. Each value is for the lowest structure found in which the adsorbate stays whole, counted from the clean slab and the free adsorbate, and is negative for binding. A member that reacted in every start, or in effect in its lowest structure, is missing. Reactions weren't searched for and no barrier was calculated, so a member with no remark on a lower product may be only metastable too. Members can also differ in their cell, as each one's coverage shows, and unlike surfaces in their slab's thickness and in how fully they're ended."], "members": [{"member": "a free sheet of graphene", "note": "0.8 per nm²; no bond to the surface; its class is unchecked against measurements", "r²SCAN+rVV10": -0.48, "rev-vdW-DF2": -0.45, "RPBE-D3": -0.46}, {"member": "a free monolayer of h-BN", "note": "0.7 per nm²; no bond to the surface; its class is unchecked against measurements", "r²SCAN+rVV10": -0.46, "rev-vdW-DF2": -0.42, "RPBE-D3": -0.44, "HSE06-D3": -0.58, "ωB97M-V": -0.57}, {"member": "a free monolayer of MoS₂", "note": "0.7 per nm²; no bond to the surface; its class is unchecked against measurements", "r²SCAN+rVV10": -0.45, "rev-vdW-DF2": -0.43, "RPBE-D3": -0.51, "HSE06-D3": -0.84, "ωB97M-V": -0.59}, {"member": "a free monolayer of WS₂", "note": "0.7 per nm²; no bond to the surface; its class is unchecked against measurements", "r²SCAN+rVV10": -0.45, "rev-vdW-DF2": -0.42, "RPBE-D3": -0.54, "HSE06-D3": -0.81, "ωB97M-V": -0.55}, {"member": "a free monolayer of WSe₂", "note": "0.7 per nm²; no bond to the surface; its class is unchecked against measurements", "r²SCAN+rVV10": -0.47, "rev-vdW-DF2": -0.43, "RPBE-D3": -0.58, "HSE06-D3": -0.93, "ωB97M-V": -0.6}], "agreement": {"margin": 0.05, "all methods": {"on_each_member's_sign": {"agree": 5, "disagree": 0}, "on_each_pair's_order": {"agree": 0, "disagree": 0, "too_close_to_tell": 10}}, "rev-vdW-DF2 against r²SCAN+rVV10": {"on_each_member's_sign": {"agree": 5, "disagree": 0}, "on_each_pair's_order": {"agree": 0, "disagree": 0, "too_close_to_tell": 10}, "mean_difference": 0.032, "mean_absolute_difference_as_percent_of_the_mean_size": 6.9, "mean_absolute_difference_in_changes_between_members_as_percent_of_their_mean_size": null}, "RPBE-D3 against r²SCAN+rVV10": {"on_each_member's_sign": {"agree": 5, "disagree": 0}, "on_each_pair's_order": {"agree": 0, "disagree": 0, "too_close_to_tell": 10}, "mean_difference": -0.044, "mean_absolute_difference_as_percent_of_the_mean_size": 13.0, "mean_absolute_difference_in_changes_between_members_as_percent_of_their_mean_size": null}, "HSE06-D3 against r²SCAN+rVV10": {"on_each_member's_sign": {"agree": 4, "disagree": 0}, "on_each_pair's_order": {"agree": 0, "disagree": 0, "too_close_to_tell": 6}, "mean_difference": -0.333, "mean_absolute_difference_as_percent_of_the_mean_size": 72.7, "mean_absolute_difference_in_changes_between_members_as_percent_of_their_mean_size": null}, "ωB97M-V against r²SCAN+rVV10": {"on_each_member's_sign": {"agree": 4, "disagree": 0}, "on_each_pair's_order": {"agree": 0, "disagree": 0, "too_close_to_tell": 6}, "mean_difference": -0.12, "mean_absolute_difference_as_percent_of_the_mean_size": 26.2, "mean_absolute_difference_in_changes_between_members_as_percent_of_their_mean_size": null}}}]}